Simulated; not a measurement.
{"series": "Thermal ALD on Ni(111) from Ni(iPr-dad)2", "what_changes": "the co-reactant", "about": "These values are gathered from the members' own records, and the series may have further members that aren't given here. A pair of members is compared in the methods that have both. The methods disagree on it if two put it in opposite orders, each by more than any stated margin, and it's otherwise too close to tell if one is within that margin. Signs are counted likewise. A percentage is null where the mean size is within the margin. Agreement between methods doesn't show that they're right.", "quantities": [{"quantity": "the lowest temperature at which the film grows, limited or not, in K", "methods_and_checks": ["Our own mean-field simulations of thermal ALD on one face of the film, every 25 °C from 50 to 650 °C, with rate constants from plane-wave DFT: rev-vdW-DF2's structures and vibrations, and each functional's single points. Doses are 10 Pa of the precursor for 2 s and 100 Pa of each co-reactant for 10 s. optB88-vdW is close kin to rev-vdW-DF2, and RPBE has no dispersion, which can give a molecule a false barrier to landing. The model has only the film's own surface and buries free carbon only where a quantity says so, so it can miss the decomposition that ends a real window. It assumes that by-products never return, so that an uphill cycle can run, that a dose of Si or B limits itself, and that just one layer of a compound film can react in a cycle, and mixes freely. It also assumes that H and a co-reactant's own species don't crowd the precursor's, though in DFT's layers they do. Many windows rest on that, so a note gives rev-vdW-DF2's value with shared crowding where it differs. Each cycle has its own list of steps, whose choice can change a carbon-bearing precursor's growth hundreds of times, and decide whether there is any. A full layer can jam, since a step's products need their whole size in it, which can give a false lack of growth. Growth can be very sensitive to those sizes: making one residue 7% smaller cut one cycle's a hundredfold, and giving fragments that differ only in H their own sizes, in place of one, moved some onsets by over 200 K, in several functionals alike. Growth counts as the film's where it's near its composition, the precursor doesn't go on depositing with its residues, and no one foreign solid stays favoured, with over one atom a nm² of its foreign elements on the face, through all the doses (in unlimited growth, the precursor's) of the last cycle, or of most of the last ones where they swing. One usually is after some dose, so a real film may be impure. Growth doesn't count as self-limited where a longer dose of the precursor, or of a co-reactant with Al or Zn, was found to raise the deposit steeply, to several layers. All four functionals put every checked deposition from a halide, a carbonyl or RuO4 too far uphill, by about half of its enthalpy's mean size, so a lack of growth, or etching, may be false even where they agree. This model missed our pass mark against published processes (70% of each outcome right, and temperatures within 50 K, better than guessing their median and 75% in order). So did an earlier version, whose cases guided its changes. It ran at its own doses, on flat faces, and is fitted to no case, but wasn't built blind to any. Growth counted, self-limited or not, at any temperature that the paper tried, unless one foreign solid stayed favoured. The figures are rev-vdW-DF2's. Its new cases are too few for a pass. Of 6 processes that grew the metal, it grew it in 3, but all of those are just old cases with one more dose. In 6 that grew an oxide or a nitride, it grew no metal, but nothing else either. For 7 precursors, its temperatures of decomposition were a mean 219 K from the published ones (42% of the absolute temperature; +162 K with its sign), or 120 K (23%; +40 K) if their carbon can become graphite, against 85 K for guessing their median. Many of the published ones are only upper bounds, and one is disputed. On the old cases, which are no test of the changes, it grew the metal in 19 of the 24 that did (RPBE in 4, and rev-vdW-DF2 in 2 if every adsorbate crowds every other), and wrongly in 3 of the 11 that didn't. It was off by 78 K (16%; +58 K) in 18 lowest reported temperatures of growth, against 47 K for guessing, and by 267 K (50%; +255 K) in 8 of decomposition, or 126 K (24%; +37 K) with graphite, against 86 K. Temperatures outside 50 to 650 °C count as those ends, and without graphite 9 of the 15 precursors didn't decompose below 650 °C. Most of the processes that grew the metal burn the ligands of Ru, Rh or Ir, and none confirms the model's growth from a chloride, or of a silicide or an aluminide. The model also missed our pass mark on published processes for Co, Cu, Ni, Pt, W and four nitrides, with no silicide or aluminide among them. They were listed beforehand, but the model was then changed after runs on closely related cycles, and a few weren't calculated. In rev-vdW-DF2 it grew the metal in 13 of 15 that did (7 if every adsorbate crowds every other, and 4 in RPBE), though two of those were only a Cu precursor's own decomposition. The count stayed at 13 until more of nitrogen's steps were added, which made it 14, but that came after these results had been seen, so the gain is no test. It grew the metal in just 2 of 12 more that had been set aside as poorer tests. It grew a conducting nitride in 2 of 10 that did, and only from 450 °C. Of 28 that gave an oxide, another nitride or nothing, it wrongly grew the conductor in 11 (4 with that crowding), and nothing in 14. With O₂ or O₃ as the only co-reactant, all 12 processes of Co, Cu, Ni and W really gave oxides, but it gave the metal in 7. It was off by a mean 122 K (23% of the absolute temperature; +89 K with its sign) in 11 lowest reported temperatures of growth, most of all on the nitrides, against 79 K for guessing their median. In 11 temperatures of decomposition, many only bounds and none on Cu or Ni, it was off by 264 K (51%; +264 K), or 135 K (26%; +84 K) with graphite, against 66 K. Those figures count as 650 °C the 2 that didn't grow below that, and the 7 that didn't decompose (1 with graphite)."], "members": [{"member": "(CH3)2NNH2", "note": "None up to 923 K in rev-vdW-DF2, r²SCAN+rVV10, optB88-vdW and RPBE. The cycles already deposit from 898 K in optB88-vdW (solid C), and only the favouring of that solid keeps this from counting. How much of it would form wasn't calculated. The precursor's carbon has no sink in the model's main runs, so any that stays shuts the face, and limits the growth by assumption. A lack of deposition by the precursor alone, or a window's upper end, is therefore no sign that it's stable. In the other limit, if its carbon can also become graphite with no barrier, which may be too easy, the precursor alone first goes on depositing at 200 °C in rev-vdW-DF2. Only bare C atoms and chains become graphite, so any other fragments can jam the face, and delay that by over 100 K. Near or below the simulated amounts of N*, DFT's layers rebuild the face or react, so their saturation is unsure, and a real face may go on reacting."}, {"member": "(CH3)3CNH2", "note": "None up to 923 K in rev-vdW-DF2, r²SCAN+rVV10, optB88-vdW and RPBE. The precursor's carbon has no sink in the model's main runs, so any that stays shuts the face, and limits the growth by assumption. A lack of deposition by the precursor alone, or a window's upper end, is therefore no sign that it's stable. In the other limit, if its carbon can also become graphite with no barrier, which may be too easy, the precursor alone first goes on depositing at 200 °C in rev-vdW-DF2. Only bare C atoms and chains become graphite, so any other fragments can jam the face, and delay that by over 100 K."}, {"member": "CH3CH(CH3)OH", "note": "None up to 923 K in rev-vdW-DF2, r²SCAN+rVV10, optB88-vdW and RPBE. With no Hubbard U, rev-vdW-DF2 forms NiO from its elements with a static energy of -1.50 eV, 40% less in size than r²SCAN+rVV10's -2.51, so it may miss an oxide. The precursor's carbon has no sink in the model's main runs, so any that stays shuts the face, and limits the growth by assumption. A lack of deposition by the precursor alone, or a window's upper end, is therefore no sign that it's stable. In the other limit, if its carbon can also become graphite with no barrier, which may be too easy, the precursor alone first goes on depositing at 200 °C in rev-vdW-DF2. Only bare C atoms and chains become graphite, so any other fragments can jam the face, and delay that by over 100 K."}, {"member": "CH3CH2I and then H2", "note": "None up to 923 K in RPBE. With shared crowding, 548 K. The cycles already deposit from 473 K in rev-vdW-DF2 (solid C), 473 K in r²SCAN+rVV10 (solid C) and 498 K in optB88-vdW (solid C), and only the favouring of that solid keeps this from counting. How much of it would form wasn't calculated. At 325 °C rev-vdW-DF2 favours solid C after Ni(iPr-dad)2, by 0.98 eV an atom; and C after CH3CH2I, by 1.04 eV an atom. The model keeps such atoms on top, for another dose to remove, so a real film may be less pure, or that solid. The precursor's carbon has no sink in the model's main runs, so any that stays shuts the face, and limits the growth by assumption. A lack of deposition by the precursor alone, or a window's upper end, is therefore no sign that it's stable. In the other limit, if its carbon can also become graphite with no barrier, which may be too easy, the precursor alone first goes on depositing at 200 °C in rev-vdW-DF2. Only bare C atoms and chains become graphite, so any other fragments can jam the face, and delay that by over 100 K.", "rev-vdW-DF2": 523.0, "r²SCAN+rVV10": 548.0, "optB88-vdW": 548.0}, {"member": "CH3CH2OH", "note": "None up to 923 K in rev-vdW-DF2, r²SCAN+rVV10, optB88-vdW and RPBE. The cycles already deposit from 898 K in optB88-vdW (solid C), and only the favouring of that solid keeps this from counting. How much of it would form wasn't calculated. With no Hubbard U, rev-vdW-DF2 forms NiO from its elements with a static energy of -1.50 eV, 40% less in size than r²SCAN+rVV10's -2.51, so it may miss an oxide. The precursor's carbon has no sink in the model's main runs, so any that stays shuts the face, and limits the growth by assumption. A lack of deposition by the precursor alone, or a window's upper end, is therefore no sign that it's stable. In the other limit, if its carbon can also become graphite with no barrier, which may be too easy, the precursor alone first goes on depositing at 200 °C in rev-vdW-DF2. Only bare C atoms and chains become graphite, so any other fragments can jam the face, and delay that by over 100 K."}, {"member": "CH3OH", "note": "None up to 923 K in rev-vdW-DF2, r²SCAN+rVV10, optB88-vdW and RPBE. The cycles already deposit from 898 K in optB88-vdW (solid C), and only the favouring of that solid keeps this from counting. How much of it would form wasn't calculated. With no Hubbard U, rev-vdW-DF2 forms NiO from its elements with a static energy of -1.50 eV, 40% less in size than r²SCAN+rVV10's -2.51, so it may miss an oxide. The precursor's carbon has no sink in the model's main runs, so any that stays shuts the face, and limits the growth by assumption. A lack of deposition by the precursor alone, or a window's upper end, is therefore no sign that it's stable. In the other limit, if its carbon can also become graphite with no barrier, which may be too easy, the precursor alone first goes on depositing at 200 °C in rev-vdW-DF2. Only bare C atoms and chains become graphite, so any other fragments can jam the face, and delay that by over 100 K."}, {"member": "H2", "note": "None up to 923 K in RPBE. The cycles already deposit from 473 K in rev-vdW-DF2 (solid C), 498 K in r²SCAN+rVV10 (solid C) and 498 K in optB88-vdW (solid C), and only the favouring of that solid keeps this from counting. How much of it would form wasn't calculated. At 350 °C rev-vdW-DF2 favours solid C after Ni(iPr-dad)2, by 1.00 eV an atom. The model keeps such atoms on top, for another dose to remove, so a real film may be less pure, or that solid. The precursor's carbon has no sink in the model's main runs, so any that stays shuts the face, and limits the growth by assumption. A lack of deposition by the precursor alone, or a window's upper end, is therefore no sign that it's stable. In the other limit, if its carbon can also become graphite with no barrier, which may be too easy, the precursor alone first goes on depositing at 200 °C in rev-vdW-DF2. Only bare C atoms and chains become graphite, so any other fragments can jam the face, and delay that by over 100 K.", "rev-vdW-DF2": 548.0, "r²SCAN+rVV10": 548.0, "optB88-vdW": 548.0}, {"member": "H2O", "note": "None up to 923 K in RPBE. With shared crowding, none. The cycles already deposit from 523 K in rev-vdW-DF2 (solid C), 523 K in r²SCAN+rVV10 (solid C) and 523 K in optB88-vdW (solid C), and only the favouring of that solid keeps this from counting. How much of it would form wasn't calculated. At 350 °C rev-vdW-DF2 favours solid C after Ni(iPr-dad)2, by 0.89 eV an atom. The model keeps such atoms on top, for another dose to remove, so a real film may be less pure, or that solid. With no Hubbard U, rev-vdW-DF2 forms NiO from its elements with a static energy of -1.50 eV, 40% less in size than r²SCAN+rVV10's -2.51, so it may miss an oxide. The precursor's carbon has no sink in the model's main runs, so any that stays shuts the face, and limits the growth by assumption. A lack of deposition by the precursor alone, or a window's upper end, is therefore no sign that it's stable. In the other limit, if its carbon can also become graphite with no barrier, which may be too easy, the precursor alone first goes on depositing at 200 °C in rev-vdW-DF2. Only bare C atoms and chains become graphite, so any other fragments can jam the face, and delay that by over 100 K. At 225 °C in rev-vdW-DF2; 250 to 275 °C in optB88-vdW the cycles don't settle, but swing, and their mean is given. Such swings need the model's uniform layer, and may not be real.", "rev-vdW-DF2": 573.0, "r²SCAN+rVV10": 573.0, "optB88-vdW": 548.0}, {"member": "H2O2", "note": "None up to 923 K in RPBE. With shared crowding, none. The cycles already deposit from 498 K in rev-vdW-DF2 (solid C), 498 K in r²SCAN+rVV10 (solid C) and 498 K in optB88-vdW (solid C), and only the favouring of that solid keeps this from counting. How much of it would form wasn't calculated. At 375 °C rev-vdW-DF2 favours solid C after Ni(iPr-dad)2, by 0.89 eV an atom; and NiO after H2O2, by 0.09 eV an atom. The model keeps such atoms on top, for another dose to remove, so a real film may be less pure, or that solid. With no Hubbard U, rev-vdW-DF2 forms NiO from its elements with a static energy of -1.50 eV, 40% less in size than r²SCAN+rVV10's -2.51, so it may miss an oxide. The precursor's carbon has no sink in the model's main runs, so any that stays shuts the face, and limits the growth by assumption. A lack of deposition by the precursor alone, or a window's upper end, is therefore no sign that it's stable. In the other limit, if its carbon can also become graphite with no barrier, which may be too easy, the precursor alone first goes on depositing at 200 °C in rev-vdW-DF2. Only bare C atoms and chains become graphite, so any other fragments can jam the face, and delay that by over 100 K. At 225 °C in rev-vdW-DF2; 225 °C in optB88-vdW the cycles don't settle, but swing, and their mean is given. Such swings need the model's uniform layer, and may not be real.", "rev-vdW-DF2": 598.0, "r²SCAN+rVV10": 573.0, "optB88-vdW": 548.0}, {"member": "HCHO", "note": "None up to 923 K in rev-vdW-DF2, r²SCAN+rVV10, optB88-vdW and RPBE. The cycles already deposit from 548 K in r²SCAN+rVV10 (solid C) and 823 K in optB88-vdW (solid C), and only the favouring of that solid keeps this from counting. How much of it would form wasn't calculated. With no Hubbard U, rev-vdW-DF2 forms NiO from its elements with a static energy of -1.50 eV, 40% less in size than r²SCAN+rVV10's -2.51, so it may miss an oxide. The precursor's carbon has no sink in the model's main runs, so any that stays shuts the face, and limits the growth by assumption. A lack of deposition by the precursor alone, or a window's upper end, is therefore no sign that it's stable. In the other limit, if its carbon can also become graphite with no barrier, which may be too easy, the precursor alone first goes on depositing at 200 °C in rev-vdW-DF2. Only bare C atoms and chains become graphite, so any other fragments can jam the face, and delay that by over 100 K."}, {"member": "HCOOH", "note": "None up to 923 K in RPBE. With shared crowding, 648 K. The cycles already deposit from 573 K in rev-vdW-DF2 (solid C) and 598 K in r²SCAN+rVV10 (solid C), and only the favouring of that solid keeps this from counting. How much of it would form wasn't calculated. At 375 °C rev-vdW-DF2 favours solid C after Ni(iPr-dad)2, by 0.89 eV an atom. The model keeps such atoms on top, for another dose to remove, so a real film may be less pure, or that solid. With no Hubbard U, rev-vdW-DF2 forms NiO from its elements with a static energy of -1.50 eV, 40% less in size than r²SCAN+rVV10's -2.51, so it may miss an oxide. The precursor's carbon has no sink in the model's main runs, so any that stays shuts the face, and limits the growth by assumption. A lack of deposition by the precursor alone, or a window's upper end, is therefore no sign that it's stable. In the other limit, if its carbon can also become graphite with no barrier, which may be too easy, the precursor alone first goes on depositing at 200 °C in rev-vdW-DF2. Only bare C atoms and chains become graphite, so any other fragments can jam the face, and delay that by over 100 K. At 325 °C in optB88-vdW the cycles don't settle, but swing, and their mean is given. Such swings need the model's uniform layer, and may not be real.", "rev-vdW-DF2": 598.0, "r²SCAN+rVV10": 723.0, "optB88-vdW": 598.0}, {"member": "HI and then H2", "note": "None up to 923 K in RPBE. With shared crowding, none. The cycles already deposit from 473 K in rev-vdW-DF2 (solid C), 498 K in r²SCAN+rVV10 (solid C) and 473 K in optB88-vdW (solid C), and only the favouring of that solid keeps this from counting. How much of it would form wasn't calculated. At 300 °C rev-vdW-DF2 favours solid C after Ni(iPr-dad)2, by 1.03 eV an atom; and C after HI, by 0.75 eV an atom. The model keeps such atoms on top, for another dose to remove, so a real film may be less pure, or that solid. The precursor's carbon has no sink in the model's main runs, so any that stays shuts the face, and limits the growth by assumption. A lack of deposition by the precursor alone, or a window's upper end, is therefore no sign that it's stable. In the other limit, if its carbon can also become graphite with no barrier, which may be too easy, the precursor alone first goes on depositing at 200 °C in rev-vdW-DF2. Only bare C atoms and chains become graphite, so any other fragments can jam the face, and delay that by over 100 K.", "rev-vdW-DF2": 523.0, "r²SCAN+rVV10": 548.0, "optB88-vdW": 548.0}, {"member": "N2H4", "note": "None up to 923 K in RPBE. With shared crowding, 623 K. The cycles already deposit from 473 K in rev-vdW-DF2 (solid C), 498 K in r²SCAN+rVV10 (solid C) and 473 K in optB88-vdW (solid C), and only the favouring of that solid keeps this from counting. How much of it would form wasn't calculated. At 350 °C rev-vdW-DF2 favours solid C after Ni(iPr-dad)2, by 0.97 eV an atom; and Ni3N (which is unstable to its elements at 300 °C, and so stands for an impure film) after N2H4, by 0.10 eV an atom. The model keeps such atoms on top, for another dose to remove, so a real film may be less pure, or that solid. The precursor's carbon has no sink in the model's main runs, so any that stays shuts the face, and limits the growth by assumption. A lack of deposition by the precursor alone, or a window's upper end, is therefore no sign that it's stable. In the other limit, if its carbon can also become graphite with no barrier, which may be too easy, the precursor alone first goes on depositing at 200 °C in rev-vdW-DF2. Only bare C atoms and chains become graphite, so any other fragments can jam the face, and delay that by over 100 K. At 200 °C in rev-vdW-DF2 the cycles don't settle, but swing, and their mean is given. Such swings need the model's uniform layer, and may not be real. Near or below the simulated amounts of N*, DFT's layers rebuild the face or react, so their saturation is unsure, and a real face may go on reacting.", "rev-vdW-DF2": 573.0, "r²SCAN+rVV10": 573.0, "optB88-vdW": 573.0}, {"member": "N2O", "note": "None up to 923 K in RPBE. With shared crowding, none. The cycles already deposit from 523 K in rev-vdW-DF2 (solid C), 498 K in r²SCAN+rVV10 (solid C) and 523 K in optB88-vdW (solid C), and only the favouring of that solid keeps this from counting. How much of it would form wasn't calculated. At 350 °C rev-vdW-DF2 favours solid C after Ni(iPr-dad)2, by 0.89 eV an atom; and Ni3N (which is unstable to its elements at 300 °C, and so stands for an impure film) after N2O, by 0.05 eV an atom. The model keeps such atoms on top, for another dose to remove, so a real film may be less pure, or that solid. With no Hubbard U, rev-vdW-DF2 forms NiO from its elements with a static energy of -1.50 eV, 40% less in size than r²SCAN+rVV10's -2.51, so it may miss an oxide. The precursor's carbon has no sink in the model's main runs, so any that stays shuts the face, and limits the growth by assumption. A lack of deposition by the precursor alone, or a window's upper end, is therefore no sign that it's stable. In the other limit, if its carbon can also become graphite with no barrier, which may be too easy, the precursor alone first goes on depositing at 200 °C in rev-vdW-DF2. Only bare C atoms and chains become graphite, so any other fragments can jam the face, and delay that by over 100 K. At 250 °C in rev-vdW-DF2; 250 °C in optB88-vdW the cycles don't settle, but swing, and their mean is given. Such swings need the model's uniform layer, and may not be real.", "rev-vdW-DF2": 573.0, "r²SCAN+rVV10": 548.0, "optB88-vdW": 573.0}, {"member": "NH3", "note": "None up to 923 K in RPBE. With shared crowding, 823 K. The cycles already deposit from 523 K in rev-vdW-DF2 (solid C), 498 K in r²SCAN+rVV10 (solid C) and 498 K in optB88-vdW (solid C), and only the favouring of that solid keeps this from counting. How much of it would form wasn't calculated. At 350 °C rev-vdW-DF2 favours solid C after Ni(iPr-dad)2, by 0.97 eV an atom; and Ni3N (which is unstable to its elements at 300 °C, and so stands for an impure film) after NH3, by 0.05 eV an atom. The model keeps such atoms on top, for another dose to remove, so a real film may be less pure, or that solid. The precursor's carbon has no sink in the model's main runs, so any that stays shuts the face, and limits the growth by assumption. A lack of deposition by the precursor alone, or a window's upper end, is therefore no sign that it's stable. In the other limit, if its carbon can also become graphite with no barrier, which may be too easy, the precursor alone first goes on depositing at 200 °C in rev-vdW-DF2. Only bare C atoms and chains become graphite, so any other fragments can jam the face, and delay that by over 100 K. At 225 °C in rev-vdW-DF2 the cycles don't settle, but swing, and their mean is given. Such swings need the model's uniform layer, and may not be real. Near or below the simulated amounts of N*, DFT's layers rebuild the face or react, so their saturation is unsure, and a real face may go on reacting.", "rev-vdW-DF2": 573.0, "r²SCAN+rVV10": 573.0, "optB88-vdW": 573.0}, {"member": "NH3 and then H2", "note": "None up to 923 K in RPBE. With shared crowding, 548 K. The cycles already deposit from 473 K in rev-vdW-DF2 (solid C), 473 K in r²SCAN+rVV10 (solid C) and 498 K in optB88-vdW (solid C), and only the favouring of that solid keeps this from counting. How much of it would form wasn't calculated. At 325 °C rev-vdW-DF2 favours solid C after Ni(iPr-dad)2, by 1.01 eV an atom; and Ni3N (which is unstable to its elements at 300 °C, and so stands for an impure film) after NH3, by 0.06 eV an atom. The model keeps such atoms on top, for another dose to remove, so a real film may be less pure, or that solid. The precursor's carbon has no sink in the model's main runs, so any that stays shuts the face, and limits the growth by assumption. A lack of deposition by the precursor alone, or a window's upper end, is therefore no sign that it's stable. In the other limit, if its carbon can also become graphite with no barrier, which may be too easy, the precursor alone first goes on depositing at 200 °C in rev-vdW-DF2. Only bare C atoms and chains become graphite, so any other fragments can jam the face, and delay that by over 100 K.", "rev-vdW-DF2": 523.0, "r²SCAN+rVV10": 548.0, "optB88-vdW": 523.0}, {"member": "O2", "note": "None up to 923 K in RPBE. With shared crowding, none. The cycles already deposit from 498 K in rev-vdW-DF2 (solid C) and 498 K in r²SCAN+rVV10 (solid NiO), and only the favouring of that solid keeps this from counting. How much of it would form wasn't calculated. At 325 °C rev-vdW-DF2 favours solid C after Ni(iPr-dad)2, by 0.90 eV an atom; and NiO after O2, by 0.39 eV an atom. The model keeps such atoms on top, for another dose to remove, so a real film may be less pure, or that solid. With O2 or O3 alone, all 12 checked published processes of Co, Cu, Ni and W gave oxides, which can't grow in these cycles, so the growth of metallic Ni is probably false. With no Hubbard U, rev-vdW-DF2 forms NiO from its elements with a static energy of -1.50 eV, 40% less in size than r²SCAN+rVV10's -2.51, so it may miss an oxide. The precursor's carbon has no sink in the model's main runs, so any that stays shuts the face, and limits the growth by assumption. A lack of deposition by the precursor alone, or a window's upper end, is therefore no sign that it's stable. In the other limit, if its carbon can also become graphite with no barrier, which may be too easy, the precursor alone first goes on depositing at 200 °C in rev-vdW-DF2. Only bare C atoms and chains become graphite, so any other fragments can jam the face, and delay that by over 100 K. NiO leaves as fast as its vapour pressure in the model allows at 550 to 650 °C in RPBE. That rate is an upper bound, and the pressure can be several powers of ten off, so any etching, onset or end of growth there is unsure. Near or below the simulated amounts of O*, DFT's layers rebuild the face or react, so their saturation is unsure, and a real face may go on reacting.", "rev-vdW-DF2": 523.0, "r²SCAN+rVV10": 523.0, "optB88-vdW": 523.0}, {"member": "O2 and then CH3OH", "note": "None up to 923 K in RPBE. With shared crowding, none. The cycles already deposit from 473 K in rev-vdW-DF2 (solid C), 473 K in r²SCAN+rVV10 (solid C) and 473 K in optB88-vdW (solid C), and only the favouring of that solid keeps this from counting. How much of it would form wasn't calculated. At 325 °C rev-vdW-DF2 favours solid C after Ni(iPr-dad)2, by 0.95 eV an atom; and NiO after O2, by 0.39 eV an atom; and C after CH3OH, by 0.61 eV an atom. The model keeps such atoms on top, for another dose to remove, so a real film may be less pure, or that solid. With no Hubbard U, rev-vdW-DF2 forms NiO from its elements with a static energy of -1.50 eV, 40% less in size than r²SCAN+rVV10's -2.51, so it may miss an oxide. The precursor's carbon has no sink in the model's main runs, so any that stays shuts the face, and limits the growth by assumption. A lack of deposition by the precursor alone, or a window's upper end, is therefore no sign that it's stable. In the other limit, if its carbon can also become graphite with no barrier, which may be too easy, the precursor alone first goes on depositing at 200 °C in rev-vdW-DF2. Only bare C atoms and chains become graphite, so any other fragments can jam the face, and delay that by over 100 K. NiO leaves as fast as its vapour pressure in the model allows at 550 to 650 °C in RPBE. That rate is an upper bound, and the pressure can be several powers of ten off, so any etching, onset or end of growth there is unsure. Near or below the simulated amounts of O*, DFT's layers rebuild the face or react, so their saturation is unsure, and a real face may go on reacting.", "rev-vdW-DF2": 498.0, "r²SCAN+rVV10": 548.0, "optB88-vdW": 548.0}, {"member": "O2 and then H2", "note": "None up to 923 K in RPBE. With shared crowding, 548 K. The cycles already deposit from 473 K in rev-vdW-DF2 (solid C), 448 K in r²SCAN+rVV10 (solid C) and 473 K in optB88-vdW (solid C), and only the favouring of that solid keeps this from counting. How much of it would form wasn't calculated. At 325 °C rev-vdW-DF2 favours solid C after Ni(iPr-dad)2, by 0.90 eV an atom; and NiO after O2, by 0.39 eV an atom. The model keeps such atoms on top, for another dose to remove, so a real film may be less pure, or that solid. With no Hubbard U, rev-vdW-DF2 forms NiO from its elements with a static energy of -1.50 eV, 40% less in size than r²SCAN+rVV10's -2.51, so it may miss an oxide. The precursor's carbon has no sink in the model's main runs, so any that stays shuts the face, and limits the growth by assumption. A lack of deposition by the precursor alone, or a window's upper end, is therefore no sign that it's stable. In the other limit, if its carbon can also become graphite with no barrier, which may be too easy, the precursor alone first goes on depositing at 200 °C in rev-vdW-DF2. Only bare C atoms and chains become graphite, so any other fragments can jam the face, and delay that by over 100 K. NiO leaves as fast as its vapour pressure in the model allows at 550 to 650 °C in RPBE. That rate is an upper bound, and the pressure can be several powers of ten off, so any etching, onset or end of growth there is unsure.", "rev-vdW-DF2": 498.0, "r²SCAN+rVV10": 498.0, "optB88-vdW": 523.0}, {"member": "O2 and then NH3", "note": "None up to 923 K in RPBE. With shared crowding, 573 K. The cycles already deposit from 473 K in rev-vdW-DF2 (solid C), 498 K in r²SCAN+rVV10 (solid C) and 498 K in optB88-vdW (solid C), and only the favouring of that solid keeps this from counting. How much of it would form wasn't calculated. At 325 °C rev-vdW-DF2 favours solid C after Ni(iPr-dad)2, by 0.90 eV an atom; and NiO after O2, by 0.39 eV an atom; and Ni3N (which is unstable to its elements at 300 °C, and so stands for an impure film) after NH3, by 0.08 eV an atom. The model keeps such atoms on top, for another dose to remove, so a real film may be less pure, or that solid. With no Hubbard U, rev-vdW-DF2 forms NiO from its elements with a static energy of -1.50 eV, 40% less in size than r²SCAN+rVV10's -2.51, so it may miss an oxide. The precursor's carbon has no sink in the model's main runs, so any that stays shuts the face, and limits the growth by assumption. A lack of deposition by the precursor alone, or a window's upper end, is therefore no sign that it's stable. In the other limit, if its carbon can also become graphite with no barrier, which may be too easy, the precursor alone first goes on depositing at 200 °C in rev-vdW-DF2. Only bare C atoms and chains become graphite, so any other fragments can jam the face, and delay that by over 100 K. NiO leaves as fast as its vapour pressure in the model allows at 550 to 650 °C in RPBE. That rate is an upper bound, and the pressure can be several powers of ten off, so any etching, onset or end of growth there is unsure. Near or below the simulated amounts of O*, DFT's layers rebuild the face or react, so their saturation is unsure, and a real face may go on reacting.", "rev-vdW-DF2": 523.0, "r²SCAN+rVV10": 523.0, "optB88-vdW": 523.0}, {"member": "O3", "note": "None up to 923 K in RPBE. With shared crowding, none. The cycles already deposit from 498 K in rev-vdW-DF2 (solid C) and 498 K in r²SCAN+rVV10 (solid NiO), and only the favouring of that solid keeps this from counting. How much of it would form wasn't calculated. At 325 °C rev-vdW-DF2 favours solid C after Ni(iPr-dad)2, by 0.90 eV an atom; and NiO after O3, by 0.43 eV an atom. The model keeps such atoms on top, for another dose to remove, so a real film may be less pure, or that solid. With O2 or O3 alone, all 12 checked published processes of Co, Cu, Ni and W gave oxides, which can't grow in these cycles, so the growth of metallic Ni is probably false. With no Hubbard U, rev-vdW-DF2 forms NiO from its elements with a static energy of -1.50 eV, 40% less in size than r²SCAN+rVV10's -2.51, so it may miss an oxide. The precursor's carbon has no sink in the model's main runs, so any that stays shuts the face, and limits the growth by assumption. A lack of deposition by the precursor alone, or a window's upper end, is therefore no sign that it's stable. In the other limit, if its carbon can also become graphite with no barrier, which may be too easy, the precursor alone first goes on depositing at 200 °C in rev-vdW-DF2. Only bare C atoms and chains become graphite, so any other fragments can jam the face, and delay that by over 100 K. NiO leaves as fast as its vapour pressure in the model allows at 550 to 650 °C in RPBE. That rate is an upper bound, and the pressure can be several powers of ten off, so any etching, onset or end of growth there is unsure. Near or below the simulated amounts of O*, DFT's layers rebuild the face or react, so their saturation is unsure, and a real face may go on reacting.", "rev-vdW-DF2": 523.0, "r²SCAN+rVV10": 523.0, "optB88-vdW": 523.0}, {"member": "O3 and then H2", "note": "None up to 923 K in RPBE. With shared crowding, 548 K. The cycles already deposit from 473 K in rev-vdW-DF2 (solid C), 448 K in r²SCAN+rVV10 (solid C) and 473 K in optB88-vdW (solid C), and only the favouring of that solid keeps this from counting. How much of it would form wasn't calculated. At 325 °C rev-vdW-DF2 favours solid C after Ni(iPr-dad)2, by 0.90 eV an atom; and NiO after O3, by 0.43 eV an atom. The model keeps such atoms on top, for another dose to remove, so a real film may be less pure, or that solid. With no Hubbard U, rev-vdW-DF2 forms NiO from its elements with a static energy of -1.50 eV, 40% less in size than r²SCAN+rVV10's -2.51, so it may miss an oxide. The precursor's carbon has no sink in the model's main runs, so any that stays shuts the face, and limits the growth by assumption. A lack of deposition by the precursor alone, or a window's upper end, is therefore no sign that it's stable. In the other limit, if its carbon can also become graphite with no barrier, which may be too easy, the precursor alone first goes on depositing at 200 °C in rev-vdW-DF2. Only bare C atoms and chains become graphite, so any other fragments can jam the face, and delay that by over 100 K. NiO leaves as fast as its vapour pressure in the model allows at 550 to 650 °C in RPBE. That rate is an upper bound, and the pressure can be several powers of ten off, so any etching, onset or end of growth there is unsure.", "rev-vdW-DF2": 498.0, "r²SCAN+rVV10": 498.0, "optB88-vdW": 523.0}, {"member": "chd", "note": "None up to 923 K in rev-vdW-DF2, r²SCAN+rVV10, optB88-vdW and RPBE. The cycles already deposit from 548 K in rev-vdW-DF2 (solid C), 573 K in r²SCAN+rVV10 (solid C) and 573 K in optB88-vdW (solid C), and only the favouring of that solid keeps this from counting. How much of it would form wasn't calculated. The precursor's carbon has no sink in the model's main runs, so any that stays shuts the face, and limits the growth by assumption. A lack of deposition by the precursor alone, or a window's upper end, is therefore no sign that it's stable. In the other limit, if its carbon can also become graphite with no barrier, which may be too easy, the precursor alone first goes on depositing at 200 °C in rev-vdW-DF2. Only bare C atoms and chains become graphite, so any other fragments can jam the face, and delay that by over 100 K. At 275 °C in optB88-vdW, where no growth is given, Ni starts to deposit within 200 more cycles, though perhaps not as the pure film. A functional was run so long at one temperature at most, so growth may start late at others too."}], "agreement": {"margin": 25.0, "all methods": {"on_each_member's_sign": {"agree": 16, "disagree": 0}, "on_each_pair's_order": {"agree": 22, "disagree": 0, "too_close_to_tell": 98}}, "r²SCAN+rVV10 against rev-vdW-DF2": {"on_each_member's_sign": {"agree": 16, "disagree": 0}, "on_each_pair's_order": {"agree": 34, "disagree": 0, "too_close_to_tell": 86}, "mean_difference": 12.5, "mean_absolute_difference_as_percent_of_the_mean_size": 3.5, "mean_absolute_difference_in_changes_between_members_as_percent_of_their_mean_size": 82.1}, "optB88-vdW against rev-vdW-DF2": {"on_each_member's_sign": {"agree": 16, "disagree": 0}, "on_each_pair's_order": {"agree": 28, "disagree": 0, "too_close_to_tell": 92}, "mean_difference": 4.69, "mean_absolute_difference_as_percent_of_the_mean_size": 2.6, "mean_absolute_difference_in_changes_between_members_as_percent_of_their_mean_size": 59.5}}}, {"quantity": "the width of the film's window of self-limited growth up to 400 °C, in K (25 for each temperature in it)", "methods_and_checks": ["Our own mean-field simulations of thermal ALD on one face of the film, every 25 °C from 50 to 650 °C, with rate constants from plane-wave DFT: rev-vdW-DF2's structures and vibrations, and each functional's single points. Doses are 10 Pa of the precursor for 2 s and 100 Pa of each co-reactant for 10 s. optB88-vdW is close kin to rev-vdW-DF2, and RPBE has no dispersion, which can give a molecule a false barrier to landing. The model has only the film's own surface and buries free carbon only where a quantity says so, so it can miss the decomposition that ends a real window. It assumes that by-products never return, so that an uphill cycle can run, that a dose of Si or B limits itself, and that just one layer of a compound film can react in a cycle, and mixes freely. It also assumes that H and a co-reactant's own species don't crowd the precursor's, though in DFT's layers they do. Many windows rest on that, so a note gives rev-vdW-DF2's value with shared crowding where it differs. Each cycle has its own list of steps, whose choice can change a carbon-bearing precursor's growth hundreds of times, and decide whether there is any. A full layer can jam, since a step's products need their whole size in it, which can give a false lack of growth. Growth can be very sensitive to those sizes: making one residue 7% smaller cut one cycle's a hundredfold, and giving fragments that differ only in H their own sizes, in place of one, moved some onsets by over 200 K, in several functionals alike. Growth counts as the film's where it's near its composition, the precursor doesn't go on depositing with its residues, and no one foreign solid stays favoured, with over one atom a nm² of its foreign elements on the face, through all the doses (in unlimited growth, the precursor's) of the last cycle, or of most of the last ones where they swing. One usually is after some dose, so a real film may be impure. Growth doesn't count as self-limited where a longer dose of the precursor, or of a co-reactant with Al or Zn, was found to raise the deposit steeply, to several layers. All four functionals put every checked deposition from a halide, a carbonyl or RuO4 too far uphill, by about half of its enthalpy's mean size, so a lack of growth, or etching, may be false even where they agree. This model missed our pass mark against published processes (70% of each outcome right, and temperatures within 50 K, better than guessing their median and 75% in order). So did an earlier version, whose cases guided its changes. It ran at its own doses, on flat faces, and is fitted to no case, but wasn't built blind to any. Growth counted, self-limited or not, at any temperature that the paper tried, unless one foreign solid stayed favoured. The figures are rev-vdW-DF2's. Its new cases are too few for a pass. Of 6 processes that grew the metal, it grew it in 3, but all of those are just old cases with one more dose. In 6 that grew an oxide or a nitride, it grew no metal, but nothing else either. For 7 precursors, its temperatures of decomposition were a mean 219 K from the published ones (42% of the absolute temperature; +162 K with its sign), or 120 K (23%; +40 K) if their carbon can become graphite, against 85 K for guessing their median. Many of the published ones are only upper bounds, and one is disputed. On the old cases, which are no test of the changes, it grew the metal in 19 of the 24 that did (RPBE in 4, and rev-vdW-DF2 in 2 if every adsorbate crowds every other), and wrongly in 3 of the 11 that didn't. It was off by 78 K (16%; +58 K) in 18 lowest reported temperatures of growth, against 47 K for guessing, and by 267 K (50%; +255 K) in 8 of decomposition, or 126 K (24%; +37 K) with graphite, against 86 K. Temperatures outside 50 to 650 °C count as those ends, and without graphite 9 of the 15 precursors didn't decompose below 650 °C. Most of the processes that grew the metal burn the ligands of Ru, Rh or Ir, and none confirms the model's growth from a chloride, or of a silicide or an aluminide. The model also missed our pass mark on published processes for Co, Cu, Ni, Pt, W and four nitrides, with no silicide or aluminide among them. They were listed beforehand, but the model was then changed after runs on closely related cycles, and a few weren't calculated. In rev-vdW-DF2 it grew the metal in 13 of 15 that did (7 if every adsorbate crowds every other, and 4 in RPBE), though two of those were only a Cu precursor's own decomposition. The count stayed at 13 until more of nitrogen's steps were added, which made it 14, but that came after these results had been seen, so the gain is no test. It grew the metal in just 2 of 12 more that had been set aside as poorer tests. It grew a conducting nitride in 2 of 10 that did, and only from 450 °C. Of 28 that gave an oxide, another nitride or nothing, it wrongly grew the conductor in 11 (4 with that crowding), and nothing in 14. With O₂ or O₃ as the only co-reactant, all 12 processes of Co, Cu, Ni and W really gave oxides, but it gave the metal in 7. It was off by a mean 122 K (23% of the absolute temperature; +89 K with its sign) in 11 lowest reported temperatures of growth, most of all on the nitrides, against 79 K for guessing their median. In 11 temperatures of decomposition, many only bounds and none on Cu or Ni, it was off by 264 K (51%; +264 K), or 135 K (26%; +84 K) with graphite, against 66 K. Those figures count as 650 °C the 2 that didn't grow below that, and the 7 that didn't decompose (1 with graphite)."], "members": [{"member": "(CH3)2NNH2", "note": "The precursor's carbon has no sink in the model's main runs, so any that stays shuts the face, and limits the growth by assumption. A lack of deposition by the precursor alone, or a window's upper end, is therefore no sign that it's stable. In the other limit, if its carbon can also become graphite with no barrier, which may be too easy, the precursor alone first goes on depositing at 200 °C in rev-vdW-DF2. Only bare C atoms and chains become graphite, so any other fragments can jam the face, and delay that by over 100 K. Near or below the simulated amounts of N*, DFT's layers rebuild the face or react, so their saturation is unsure, and a real face may go on reacting.", "rev-vdW-DF2": 0.0, "r²SCAN+rVV10": 0.0, "optB88-vdW": 0.0, "RPBE": 0.0}, {"member": "(CH3)3CNH2", "note": "The precursor's carbon has no sink in the model's main runs, so any that stays shuts the face, and limits the growth by assumption. A lack of deposition by the precursor alone, or a window's upper end, is therefore no sign that it's stable. In the other limit, if its carbon can also become graphite with no barrier, which may be too easy, the precursor alone first goes on depositing at 200 °C in rev-vdW-DF2. Only bare C atoms and chains become graphite, so any other fragments can jam the face, and delay that by over 100 K.", "rev-vdW-DF2": 0.0, "r²SCAN+rVV10": 0.0, "optB88-vdW": 0.0, "RPBE": 0.0}, {"member": "CH3CH(CH3)OH", "note": "With no Hubbard U, rev-vdW-DF2 forms NiO from its elements with a static energy of -1.50 eV, 40% less in size than r²SCAN+rVV10's -2.51, so it may miss an oxide. The precursor's carbon has no sink in the model's main runs, so any that stays shuts the face, and limits the growth by assumption. A lack of deposition by the precursor alone, or a window's upper end, is therefore no sign that it's stable. In the other limit, if its carbon can also become graphite with no barrier, which may be too easy, the precursor alone first goes on depositing at 200 °C in rev-vdW-DF2. Only bare C atoms and chains become graphite, so any other fragments can jam the face, and delay that by over 100 K.", "rev-vdW-DF2": 0.0, "r²SCAN+rVV10": 0.0, "optB88-vdW": 0.0, "RPBE": 0.0}, {"member": "CH3CH2I and then H2", "note": "With shared crowding, 150 K. The precursor's own deposition leaves 0 K of rev-vdW-DF2's window if its carbon can also become graphite with no barrier. At 325 °C rev-vdW-DF2 favours solid C after Ni(iPr-dad)2, by 0.98 eV an atom; and C after CH3CH2I, by 1.04 eV an atom. The model keeps such atoms on top, for another dose to remove, so a real film may be less pure, or that solid. The precursor's carbon has no sink in the model's main runs, so any that stays shuts the face, and limits the growth by assumption. A lack of deposition by the precursor alone, or a window's upper end, is therefore no sign that it's stable. In the other limit, if its carbon can also become graphite with no barrier, which may be too easy, the precursor alone first goes on depositing at 200 °C in rev-vdW-DF2. Only bare C atoms and chains become graphite, so any other fragments can jam the face, and delay that by over 100 K.", "rev-vdW-DF2": 175.0, "r²SCAN+rVV10": 150.0, "optB88-vdW": 150.0, "RPBE": 0.0}, {"member": "CH3CH2OH", "note": "With no Hubbard U, rev-vdW-DF2 forms NiO from its elements with a static energy of -1.50 eV, 40% less in size than r²SCAN+rVV10's -2.51, so it may miss an oxide. The precursor's carbon has no sink in the model's main runs, so any that stays shuts the face, and limits the growth by assumption. A lack of deposition by the precursor alone, or a window's upper end, is therefore no sign that it's stable. In the other limit, if its carbon can also become graphite with no barrier, which may be too easy, the precursor alone first goes on depositing at 200 °C in rev-vdW-DF2. Only bare C atoms and chains become graphite, so any other fragments can jam the face, and delay that by over 100 K.", "rev-vdW-DF2": 0.0, "r²SCAN+rVV10": 0.0, "optB88-vdW": 0.0, "RPBE": 0.0}, {"member": "CH3OH", "note": "With no Hubbard U, rev-vdW-DF2 forms NiO from its elements with a static energy of -1.50 eV, 40% less in size than r²SCAN+rVV10's -2.51, so it may miss an oxide. The precursor's carbon has no sink in the model's main runs, so any that stays shuts the face, and limits the growth by assumption. A lack of deposition by the precursor alone, or a window's upper end, is therefore no sign that it's stable. In the other limit, if its carbon can also become graphite with no barrier, which may be too easy, the precursor alone first goes on depositing at 200 °C in rev-vdW-DF2. Only bare C atoms and chains become graphite, so any other fragments can jam the face, and delay that by over 100 K.", "rev-vdW-DF2": 0.0, "r²SCAN+rVV10": 0.0, "optB88-vdW": 0.0, "RPBE": 0.0}, {"member": "H2", "note": "The precursor's own deposition leaves 0 K of rev-vdW-DF2's window if its carbon can also become graphite with no barrier. At 350 °C rev-vdW-DF2 favours solid C after Ni(iPr-dad)2, by 1.00 eV an atom. The model keeps such atoms on top, for another dose to remove, so a real film may be less pure, or that solid. The precursor's carbon has no sink in the model's main runs, so any that stays shuts the face, and limits the growth by assumption. A lack of deposition by the precursor alone, or a window's upper end, is therefore no sign that it's stable. In the other limit, if its carbon can also become graphite with no barrier, which may be too easy, the precursor alone first goes on depositing at 200 °C in rev-vdW-DF2. Only bare C atoms and chains become graphite, so any other fragments can jam the face, and delay that by over 100 K.", "rev-vdW-DF2": 150.0, "r²SCAN+rVV10": 150.0, "optB88-vdW": 150.0, "RPBE": 0.0}, {"member": "H2O", "note": "With shared crowding, 0 K. The precursor's own deposition leaves 0 K of rev-vdW-DF2's window if its carbon can also become graphite with no barrier. At 350 °C rev-vdW-DF2 favours solid C after Ni(iPr-dad)2, by 0.89 eV an atom. The model keeps such atoms on top, for another dose to remove, so a real film may be less pure, or that solid. With no Hubbard U, rev-vdW-DF2 forms NiO from its elements with a static energy of -1.50 eV, 40% less in size than r²SCAN+rVV10's -2.51, so it may miss an oxide. The precursor's carbon has no sink in the model's main runs, so any that stays shuts the face, and limits the growth by assumption. A lack of deposition by the precursor alone, or a window's upper end, is therefore no sign that it's stable. In the other limit, if its carbon can also become graphite with no barrier, which may be too easy, the precursor alone first goes on depositing at 200 °C in rev-vdW-DF2. Only bare C atoms and chains become graphite, so any other fragments can jam the face, and delay that by over 100 K. At 225 °C in rev-vdW-DF2; 250 to 275 °C in optB88-vdW the cycles don't settle, but swing, and their mean is given. Such swings need the model's uniform layer, and may not be real.", "rev-vdW-DF2": 125.0, "r²SCAN+rVV10": 125.0, "optB88-vdW": 150.0, "RPBE": 0.0}, {"member": "H2O2", "note": "With shared crowding, 0 K. The precursor's own deposition leaves 0 K of rev-vdW-DF2's window if its carbon can also become graphite with no barrier. At 375 °C rev-vdW-DF2 favours solid C after Ni(iPr-dad)2, by 0.89 eV an atom; and NiO after H2O2, by 0.09 eV an atom. The model keeps such atoms on top, for another dose to remove, so a real film may be less pure, or that solid. With no Hubbard U, rev-vdW-DF2 forms NiO from its elements with a static energy of -1.50 eV, 40% less in size than r²SCAN+rVV10's -2.51, so it may miss an oxide. The precursor's carbon has no sink in the model's main runs, so any that stays shuts the face, and limits the growth by assumption. A lack of deposition by the precursor alone, or a window's upper end, is therefore no sign that it's stable. In the other limit, if its carbon can also become graphite with no barrier, which may be too easy, the precursor alone first goes on depositing at 200 °C in rev-vdW-DF2. Only bare C atoms and chains become graphite, so any other fragments can jam the face, and delay that by over 100 K. At 225 °C in rev-vdW-DF2; 225 °C in optB88-vdW the cycles don't settle, but swing, and their mean is given. Such swings need the model's uniform layer, and may not be real.", "rev-vdW-DF2": 100.0, "r²SCAN+rVV10": 125.0, "optB88-vdW": 150.0, "RPBE": 0.0}, {"member": "HCHO", "note": "With no Hubbard U, rev-vdW-DF2 forms NiO from its elements with a static energy of -1.50 eV, 40% less in size than r²SCAN+rVV10's -2.51, so it may miss an oxide. The precursor's carbon has no sink in the model's main runs, so any that stays shuts the face, and limits the growth by assumption. A lack of deposition by the precursor alone, or a window's upper end, is therefore no sign that it's stable. In the other limit, if its carbon can also become graphite with no barrier, which may be too easy, the precursor alone first goes on depositing at 200 °C in rev-vdW-DF2. Only bare C atoms and chains become graphite, so any other fragments can jam the face, and delay that by over 100 K.", "rev-vdW-DF2": 0.0, "r²SCAN+rVV10": 0.0, "optB88-vdW": 0.0, "RPBE": 0.0}, {"member": "HCOOH", "note": "With shared crowding, 50 K. The precursor's own deposition leaves 0 K of rev-vdW-DF2's window if its carbon can also become graphite with no barrier. At 375 °C rev-vdW-DF2 favours solid C after Ni(iPr-dad)2, by 0.89 eV an atom. The model keeps such atoms on top, for another dose to remove, so a real film may be less pure, or that solid. With no Hubbard U, rev-vdW-DF2 forms NiO from its elements with a static energy of -1.50 eV, 40% less in size than r²SCAN+rVV10's -2.51, so it may miss an oxide. The precursor's carbon has no sink in the model's main runs, so any that stays shuts the face, and limits the growth by assumption. A lack of deposition by the precursor alone, or a window's upper end, is therefore no sign that it's stable. In the other limit, if its carbon can also become graphite with no barrier, which may be too easy, the precursor alone first goes on depositing at 200 °C in rev-vdW-DF2. Only bare C atoms and chains become graphite, so any other fragments can jam the face, and delay that by over 100 K. At 325 °C in optB88-vdW the cycles don't settle, but swing, and their mean is given. Such swings need the model's uniform layer, and may not be real.", "rev-vdW-DF2": 100.0, "r²SCAN+rVV10": 0.0, "optB88-vdW": 100.0, "RPBE": 0.0}, {"member": "HI and then H2", "note": "With shared crowding, 0 K. The precursor's own deposition leaves 0 K of rev-vdW-DF2's window if its carbon can also become graphite with no barrier. At 300 °C rev-vdW-DF2 favours solid C after Ni(iPr-dad)2, by 1.03 eV an atom; and C after HI, by 0.75 eV an atom. The model keeps such atoms on top, for another dose to remove, so a real film may be less pure, or that solid. The precursor's carbon has no sink in the model's main runs, so any that stays shuts the face, and limits the growth by assumption. A lack of deposition by the precursor alone, or a window's upper end, is therefore no sign that it's stable. In the other limit, if its carbon can also become graphite with no barrier, which may be too easy, the precursor alone first goes on depositing at 200 °C in rev-vdW-DF2. Only bare C atoms and chains become graphite, so any other fragments can jam the face, and delay that by over 100 K.", "rev-vdW-DF2": 125.0, "r²SCAN+rVV10": 125.0, "optB88-vdW": 50.0, "RPBE": 0.0}, {"member": "N2H4", "note": "With shared crowding, 75 K. The precursor's own deposition leaves 0 K of rev-vdW-DF2's window if its carbon can also become graphite with no barrier. At 350 °C rev-vdW-DF2 favours solid C after Ni(iPr-dad)2, by 0.97 eV an atom; and Ni3N (which is unstable to its elements at 300 °C, and so stands for an impure film) after N2H4, by 0.10 eV an atom. The model keeps such atoms on top, for another dose to remove, so a real film may be less pure, or that solid. The precursor's carbon has no sink in the model's main runs, so any that stays shuts the face, and limits the growth by assumption. A lack of deposition by the precursor alone, or a window's upper end, is therefore no sign that it's stable. In the other limit, if its carbon can also become graphite with no barrier, which may be too easy, the precursor alone first goes on depositing at 200 °C in rev-vdW-DF2. Only bare C atoms and chains become graphite, so any other fragments can jam the face, and delay that by over 100 K. At 200 °C in rev-vdW-DF2 the cycles don't settle, but swing, and their mean is given. Such swings need the model's uniform layer, and may not be real. Near or below the simulated amounts of N*, DFT's layers rebuild the face or react, so their saturation is unsure, and a real face may go on reacting.", "rev-vdW-DF2": 125.0, "r²SCAN+rVV10": 125.0, "optB88-vdW": 125.0, "RPBE": 0.0}, {"member": "N2O", "note": "With shared crowding, 0 K. The precursor's own deposition leaves 0 K of rev-vdW-DF2's window if its carbon can also become graphite with no barrier. At 350 °C rev-vdW-DF2 favours solid C after Ni(iPr-dad)2, by 0.89 eV an atom; and Ni3N (which is unstable to its elements at 300 °C, and so stands for an impure film) after N2O, by 0.05 eV an atom. The model keeps such atoms on top, for another dose to remove, so a real film may be less pure, or that solid. With no Hubbard U, rev-vdW-DF2 forms NiO from its elements with a static energy of -1.50 eV, 40% less in size than r²SCAN+rVV10's -2.51, so it may miss an oxide. The precursor's carbon has no sink in the model's main runs, so any that stays shuts the face, and limits the growth by assumption. A lack of deposition by the precursor alone, or a window's upper end, is therefore no sign that it's stable. In the other limit, if its carbon can also become graphite with no barrier, which may be too easy, the precursor alone first goes on depositing at 200 °C in rev-vdW-DF2. Only bare C atoms and chains become graphite, so any other fragments can jam the face, and delay that by over 100 K. At 250 °C in rev-vdW-DF2; 250 °C in optB88-vdW the cycles don't settle, but swing, and their mean is given. Such swings need the model's uniform layer, and may not be real.", "rev-vdW-DF2": 125.0, "r²SCAN+rVV10": 150.0, "optB88-vdW": 125.0, "RPBE": 0.0}, {"member": "NH3", "note": "With shared crowding, 0 K. The precursor's own deposition leaves 0 K of rev-vdW-DF2's window if its carbon can also become graphite with no barrier. At 350 °C rev-vdW-DF2 favours solid C after Ni(iPr-dad)2, by 0.97 eV an atom; and Ni3N (which is unstable to its elements at 300 °C, and so stands for an impure film) after NH3, by 0.05 eV an atom. The model keeps such atoms on top, for another dose to remove, so a real film may be less pure, or that solid. The precursor's carbon has no sink in the model's main runs, so any that stays shuts the face, and limits the growth by assumption. A lack of deposition by the precursor alone, or a window's upper end, is therefore no sign that it's stable. In the other limit, if its carbon can also become graphite with no barrier, which may be too easy, the precursor alone first goes on depositing at 200 °C in rev-vdW-DF2. Only bare C atoms and chains become graphite, so any other fragments can jam the face, and delay that by over 100 K. At 225 °C in rev-vdW-DF2 the cycles don't settle, but swing, and their mean is given. Such swings need the model's uniform layer, and may not be real. Near or below the simulated amounts of N*, DFT's layers rebuild the face or react, so their saturation is unsure, and a real face may go on reacting.", "rev-vdW-DF2": 125.0, "r²SCAN+rVV10": 125.0, "optB88-vdW": 125.0, "RPBE": 0.0}, {"member": "NH3 and then H2", "note": "With shared crowding, 150 K. The precursor's own deposition leaves 0 K of rev-vdW-DF2's window if its carbon can also become graphite with no barrier. At 325 °C rev-vdW-DF2 favours solid C after Ni(iPr-dad)2, by 1.01 eV an atom; and Ni3N (which is unstable to its elements at 300 °C, and so stands for an impure film) after NH3, by 0.06 eV an atom. The model keeps such atoms on top, for another dose to remove, so a real film may be less pure, or that solid. The precursor's carbon has no sink in the model's main runs, so any that stays shuts the face, and limits the growth by assumption. A lack of deposition by the precursor alone, or a window's upper end, is therefore no sign that it's stable. In the other limit, if its carbon can also become graphite with no barrier, which may be too easy, the precursor alone first goes on depositing at 200 °C in rev-vdW-DF2. Only bare C atoms and chains become graphite, so any other fragments can jam the face, and delay that by over 100 K.", "rev-vdW-DF2": 175.0, "r²SCAN+rVV10": 150.0, "optB88-vdW": 175.0, "RPBE": 0.0}, {"member": "O2", "note": "With shared crowding, 0 K. The precursor's own deposition leaves 0 K of rev-vdW-DF2's window if its carbon can also become graphite with no barrier. At 325 °C rev-vdW-DF2 favours solid C after Ni(iPr-dad)2, by 0.90 eV an atom; and NiO after O2, by 0.39 eV an atom. The model keeps such atoms on top, for another dose to remove, so a real film may be less pure, or that solid. With O2 or O3 alone, all 12 checked published processes of Co, Cu, Ni and W gave oxides, which can't grow in these cycles, so the growth of metallic Ni is probably false. With no Hubbard U, rev-vdW-DF2 forms NiO from its elements with a static energy of -1.50 eV, 40% less in size than r²SCAN+rVV10's -2.51, so it may miss an oxide. The precursor's carbon has no sink in the model's main runs, so any that stays shuts the face, and limits the growth by assumption. A lack of deposition by the precursor alone, or a window's upper end, is therefore no sign that it's stable. In the other limit, if its carbon can also become graphite with no barrier, which may be too easy, the precursor alone first goes on depositing at 200 °C in rev-vdW-DF2. Only bare C atoms and chains become graphite, so any other fragments can jam the face, and delay that by over 100 K. NiO leaves as fast as its vapour pressure in the model allows at 550 to 650 °C in RPBE. That rate is an upper bound, and the pressure can be several powers of ten off, so any etching, onset or end of growth there is unsure. Near or below the simulated amounts of O*, DFT's layers rebuild the face or react, so their saturation is unsure, and a real face may go on reacting.", "rev-vdW-DF2": 175.0, "r²SCAN+rVV10": 175.0, "optB88-vdW": 175.0, "RPBE": 0.0}, {"member": "O2 and then CH3OH", "note": "With shared crowding, 0 K. The precursor's own deposition leaves 0 K of rev-vdW-DF2's window if its carbon can also become graphite with no barrier. At 325 °C rev-vdW-DF2 favours solid C after Ni(iPr-dad)2, by 0.95 eV an atom; and NiO after O2, by 0.39 eV an atom; and C after CH3OH, by 0.61 eV an atom. The model keeps such atoms on top, for another dose to remove, so a real film may be less pure, or that solid. With no Hubbard U, rev-vdW-DF2 forms NiO from its elements with a static energy of -1.50 eV, 40% less in size than r²SCAN+rVV10's -2.51, so it may miss an oxide. The precursor's carbon has no sink in the model's main runs, so any that stays shuts the face, and limits the growth by assumption. A lack of deposition by the precursor alone, or a window's upper end, is therefore no sign that it's stable. In the other limit, if its carbon can also become graphite with no barrier, which may be too easy, the precursor alone first goes on depositing at 200 °C in rev-vdW-DF2. Only bare C atoms and chains become graphite, so any other fragments can jam the face, and delay that by over 100 K. NiO leaves as fast as its vapour pressure in the model allows at 550 to 650 °C in RPBE. That rate is an upper bound, and the pressure can be several powers of ten off, so any etching, onset or end of growth there is unsure. Near or below the simulated amounts of O*, DFT's layers rebuild the face or react, so their saturation is unsure, and a real face may go on reacting.", "rev-vdW-DF2": 200.0, "r²SCAN+rVV10": 150.0, "optB88-vdW": 150.0, "RPBE": 0.0}, {"member": "O2 and then H2", "note": "With shared crowding, 150 K. The precursor's own deposition leaves 0 K of rev-vdW-DF2's window if its carbon can also become graphite with no barrier. At 325 °C rev-vdW-DF2 favours solid C after Ni(iPr-dad)2, by 0.90 eV an atom; and NiO after O2, by 0.39 eV an atom. The model keeps such atoms on top, for another dose to remove, so a real film may be less pure, or that solid. With no Hubbard U, rev-vdW-DF2 forms NiO from its elements with a static energy of -1.50 eV, 40% less in size than r²SCAN+rVV10's -2.51, so it may miss an oxide. The precursor's carbon has no sink in the model's main runs, so any that stays shuts the face, and limits the growth by assumption. A lack of deposition by the precursor alone, or a window's upper end, is therefore no sign that it's stable. In the other limit, if its carbon can also become graphite with no barrier, which may be too easy, the precursor alone first goes on depositing at 200 °C in rev-vdW-DF2. Only bare C atoms and chains become graphite, so any other fragments can jam the face, and delay that by over 100 K. NiO leaves as fast as its vapour pressure in the model allows at 550 to 650 °C in RPBE. That rate is an upper bound, and the pressure can be several powers of ten off, so any etching, onset or end of growth there is unsure.", "rev-vdW-DF2": 200.0, "r²SCAN+rVV10": 200.0, "optB88-vdW": 175.0, "RPBE": 0.0}, {"member": "O2 and then NH3", "note": "With shared crowding, 100 K. The precursor's own deposition leaves 0 K of rev-vdW-DF2's window if its carbon can also become graphite with no barrier. At 325 °C rev-vdW-DF2 favours solid C after Ni(iPr-dad)2, by 0.90 eV an atom; and NiO after O2, by 0.39 eV an atom; and Ni3N (which is unstable to its elements at 300 °C, and so stands for an impure film) after NH3, by 0.08 eV an atom. The model keeps such atoms on top, for another dose to remove, so a real film may be less pure, or that solid. With no Hubbard U, rev-vdW-DF2 forms NiO from its elements with a static energy of -1.50 eV, 40% less in size than r²SCAN+rVV10's -2.51, so it may miss an oxide. The precursor's carbon has no sink in the model's main runs, so any that stays shuts the face, and limits the growth by assumption. A lack of deposition by the precursor alone, or a window's upper end, is therefore no sign that it's stable. In the other limit, if its carbon can also become graphite with no barrier, which may be too easy, the precursor alone first goes on depositing at 200 °C in rev-vdW-DF2. Only bare C atoms and chains become graphite, so any other fragments can jam the face, and delay that by over 100 K. NiO leaves as fast as its vapour pressure in the model allows at 550 to 650 °C in RPBE. That rate is an upper bound, and the pressure can be several powers of ten off, so any etching, onset or end of growth there is unsure. Near or below the simulated amounts of O*, DFT's layers rebuild the face or react, so their saturation is unsure, and a real face may go on reacting.", "rev-vdW-DF2": 175.0, "r²SCAN+rVV10": 175.0, "optB88-vdW": 175.0, "RPBE": 0.0}, {"member": "O3", "note": "With shared crowding, 0 K. The precursor's own deposition leaves 0 K of rev-vdW-DF2's window if its carbon can also become graphite with no barrier. At 325 °C rev-vdW-DF2 favours solid C after Ni(iPr-dad)2, by 0.90 eV an atom; and NiO after O3, by 0.43 eV an atom. The model keeps such atoms on top, for another dose to remove, so a real film may be less pure, or that solid. With O2 or O3 alone, all 12 checked published processes of Co, Cu, Ni and W gave oxides, which can't grow in these cycles, so the growth of metallic Ni is probably false. With no Hubbard U, rev-vdW-DF2 forms NiO from its elements with a static energy of -1.50 eV, 40% less in size than r²SCAN+rVV10's -2.51, so it may miss an oxide. The precursor's carbon has no sink in the model's main runs, so any that stays shuts the face, and limits the growth by assumption. A lack of deposition by the precursor alone, or a window's upper end, is therefore no sign that it's stable. In the other limit, if its carbon can also become graphite with no barrier, which may be too easy, the precursor alone first goes on depositing at 200 °C in rev-vdW-DF2. Only bare C atoms and chains become graphite, so any other fragments can jam the face, and delay that by over 100 K. NiO leaves as fast as its vapour pressure in the model allows at 550 to 650 °C in RPBE. That rate is an upper bound, and the pressure can be several powers of ten off, so any etching, onset or end of growth there is unsure. Near or below the simulated amounts of O*, DFT's layers rebuild the face or react, so their saturation is unsure, and a real face may go on reacting.", "rev-vdW-DF2": 175.0, "r²SCAN+rVV10": 175.0, "optB88-vdW": 175.0, "RPBE": 0.0}, {"member": "O3 and then H2", "note": "With shared crowding, 150 K. The precursor's own deposition leaves 0 K of rev-vdW-DF2's window if its carbon can also become graphite with no barrier. At 325 °C rev-vdW-DF2 favours solid C after Ni(iPr-dad)2, by 0.90 eV an atom; and NiO after O3, by 0.43 eV an atom. The model keeps such atoms on top, for another dose to remove, so a real film may be less pure, or that solid. With no Hubbard U, rev-vdW-DF2 forms NiO from its elements with a static energy of -1.50 eV, 40% less in size than r²SCAN+rVV10's -2.51, so it may miss an oxide. The precursor's carbon has no sink in the model's main runs, so any that stays shuts the face, and limits the growth by assumption. A lack of deposition by the precursor alone, or a window's upper end, is therefore no sign that it's stable. In the other limit, if its carbon can also become graphite with no barrier, which may be too easy, the precursor alone first goes on depositing at 200 °C in rev-vdW-DF2. Only bare C atoms and chains become graphite, so any other fragments can jam the face, and delay that by over 100 K. NiO leaves as fast as its vapour pressure in the model allows at 550 to 650 °C in RPBE. That rate is an upper bound, and the pressure can be several powers of ten off, so any etching, onset or end of growth there is unsure.", "rev-vdW-DF2": 200.0, "r²SCAN+rVV10": 200.0, "optB88-vdW": 175.0, "RPBE": 0.0}, {"member": "chd", "note": "The precursor's carbon has no sink in the model's main runs, so any that stays shuts the face, and limits the growth by assumption. A lack of deposition by the precursor alone, or a window's upper end, is therefore no sign that it's stable. In the other limit, if its carbon can also become graphite with no barrier, which may be too easy, the precursor alone first goes on depositing at 200 °C in rev-vdW-DF2. Only bare C atoms and chains become graphite, so any other fragments can jam the face, and delay that by over 100 K. At 275 °C in optB88-vdW, where no growth is given, Ni starts to deposit within 200 more cycles, though perhaps not as the pure film. A functional was run so long at one temperature at most, so growth may start late at others too.", "rev-vdW-DF2": 0.0, "r²SCAN+rVV10": 0.0, "optB88-vdW": 0.0, "RPBE": 0.0}], "agreement": {"margin": 25.0, "all methods but RPBE": {"on_each_member's_sign": {"agree": 15, "disagree": 0, "too_close_to_tell": 8}, "on_each_pair's_order": {"agree": 131, "disagree": 1, "too_close_to_tell": 121}}, "all methods": {"on_each_member's_sign": {"agree": 0, "disagree": 0, "too_close_to_tell": 23}, "on_each_pair's_order": {"agree": 0, "disagree": 1, "too_close_to_tell": 252}}, "r²SCAN+rVV10 against rev-vdW-DF2": {"on_each_member's_sign": {"agree": 15, "disagree": 0, "too_close_to_tell": 8}, "on_each_pair's_order": {"agree": 143, "disagree": 0, "too_close_to_tell": 110}, "mean_difference": -6.52, "mean_absolute_difference_as_percent_of_the_mean_size": 10.2, "mean_absolute_difference_in_changes_between_members_as_percent_of_their_mean_size": 23.2}, "optB88-vdW against rev-vdW-DF2": {"on_each_member's_sign": {"agree": 16, "disagree": 0, "too_close_to_tell": 7}, "on_each_pair's_order": {"agree": 147, "disagree": 0, "too_close_to_tell": 106}, "mean_difference": -5.43, "mean_absolute_difference_as_percent_of_the_mean_size": 11.2, "mean_absolute_difference_in_changes_between_members_as_percent_of_their_mean_size": 24.8}, "RPBE against rev-vdW-DF2": {"on_each_member's_sign": {"agree": 0, "disagree": 0, "too_close_to_tell": 23}, "on_each_pair's_order": {"agree": 0, "disagree": 0, "too_close_to_tell": 253}, "mean_difference": -107.0, "mean_absolute_difference_as_percent_of_the_mean_size": 100.0, "mean_absolute_difference_in_changes_between_members_as_percent_of_their_mean_size": 100.0}}}]}